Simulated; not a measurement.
{"material": "amorphous Ge₁₄As₁₀S₄₆.₄Te₂₉.₆", "family": "chalcogenide glasses", "design": {"Ge": 14, "As": 10, "Sb": 0, "Si": 0, "Ga": 0, "chalcogens": {"S": 61, "Te": 39}}, "nominal_atomic_percent": {"Ge": 14, "As": 10, "S": 46.36, "Te": 29.64}, "method": "One small cell of this glass, which a learned potential quenched from the melt. r²SCAN-D3 in the DFT code relaxed the atoms without spin, in a cell whose volume the potential had set, and HSE06 was run on the result. A gap lies between a cell's highest filled and lowest empty levels at Γ. The gap without tail states leaves about four orbitals per hundred atoms out of each band. The formation energy is from the elements' crystals, with no correction. The quench is many orders of magnitude faster than any real melt's, and the glass has no hydrogen or pores, so a deposited film may be denser or lighter. This composition may crystallise or unmix when it is really melted. In tests r²SCAN-D3 lowered the potential's resting cells by 20 to 75 meV/atom, so the potential's structures are approximate.", "check_against_measurements": "None of these values has been checked against measurements.", "atoms_in_the_cell": {"As": 8, "Ge": 11, "S": 37, "Te": 24}, "shows_crystalline_order": false, "formation_energy_ev_per_atom": -0.073, "r2scan_gap_ev": 0.974, "r2scan_gap_without_tail_states_ev": 1.407, "hse06_gap_ev": 1.389, "hse06_gap_without_tail_states_ev": 1.889, "relaxation": {"converged": true, "steps": 27, "energy_change_ev": -3.064, "largest_force_left_ev_per_angstrom": 0.053}, "structure_from_the_learned_potential": {"cubic_cell_side_angstrom": 13.508, "positions_angstrom": {"As": [[3.177, 12.178, 10.176], [5.431, 2.671, 12.777], [4.692, 10.626, 3.987], [1.957, 2.008, 6.399], [12.258, 8.632, 6.501], [6.342, 2.917, 9.71], [10.248, 3.981, 0.888], [11.712, 9.486, 1.182]], "Ge": [[3.298, 8.998, 8.524], [5.824, 11.03, 7.015], [13.065, 11.767, 2.545], [9.911, 8.966, 9.852], [9.06, 9.969, 6.84], [0.612, 3.778, 0.978], [11.821, 2.15, 11.91], [3.993, 12.937, 2.203], [0.939, 0.823, 2.808], [0.847, 1.201, 9.593], [12.481, 8.881, 11.285]], "S": [[10.571, 3.998, 12.156], [3.376, 3.697, 12.549], [2.619, 8.34, 6.489], [9.13, 8.035, 7.994], [0.364, 2.458, 12.715], [5.391, 9.836, 8.865], [6.631, 4.212, 11.566], [13.374, 2.785, 2.855], [12.161, 1.706, 9.723], [5.885, 12.469, 3.316], [8.259, 2.799, 0.908], [7.987, 2.467, 2.905], [3.107, 1.261, 3.119], [4.73, 5.325, 6.138], [0.017, 12.979, 4.368], [10.92, 11.469, 2.053], [11.788, 10.142, 9.543], [1.532, 13.332, 11.206], [10.823, 10.039, 5.459], [0.558, 13.06, 1.011], [3.966, 11.634, 5.949], [10.824, 0.391, 12.86], [4.394, 13.291, 0.055], [2.099, 3.066, 9.673], [2.864, 11.094, 2.691], [0.047, 9.586, 2.547], [12.77, 10.392, 12.884], [2.867, 4.137, 0.995], [10.708, 7.496, 11.347], [1.881, 10.416, 9.543], [9.144, 9.872, 13.118], [5.32, 1.333, 10.92], [7.166, 9.849, 5.652], [9.191, 11.787, 8.136], [1.579, 3.756, 7.799], [0.739, 7.557, 10.971], [1.17, 0.247, 7.598]], "Te": [[7.781, 10.071, 11.068], [12.252, 4.769, 6.232], [12.896, 6.094, 0.935], [5.886, 3.308, 5.502], [9.139, 6.41, 0.82], [9.491, 0.607, 3.362], [3.389, 6.498, 9.54], [4.553, 1.522, 7.113], [8.869, 1.984, 9.548], [1.562, 7.408, 13.246], [5.657, 8.926, 1.222], [4.545, 7.578, 11.972], [8.748, 0.159, 11.642], [0.946, 10.015, 5.976], [4.12, 11.134, 12.486], [12.42, 6.882, 4.511], [10.086, 1.319, 5.944], [7.848, 10.689, 1.492], [8.469, 6.567, 3.47], [7.15, 13.165, 7.656], [7.164, 7.165, 11.182], [9.626, 4.039, 5.877], [5.743, 6.937, 3.19], [5.84, 6.09, 8.193]]}}, "structure_relaxed_by_dft": {"cubic_cell_side_angstrom": 13.508, "positions_angstrom": {"As": [[2.745, 12.281, 9.993], [5.46, 2.7, 13.005], [4.892, 10.628, 3.498], [2.254, 2.333, 6.503], [12.374, 8.432, 6.405], [6.239, 3.279, 9.916], [10.238, 3.83, 1.271], [11.811, 9.157, 0.991]], "Ge": [[3.265, 8.95, 8.657], [5.809, 10.885, 6.719], [12.789, 11.467, 2.602], [10.139, 8.909, 9.628], [9.116, 9.725, 6.476], [0.606, 3.501, 1.123], [11.705, 2.334, 12.0], [3.644, 12.984, 2.057], [0.594, 0.601, 3.01], [0.644, 1.485, 9.556], [12.639, 8.703, 11.132]], "S": [[10.415, 4.077, 12.519], [3.597, 4.06, 12.986], [2.406, 8.272, 6.72], [9.314, 7.916, 7.833], [0.29, 2.246, 12.832], [5.167, 10.154, 8.742], [6.664, 4.326, 11.914], [13.244, 2.648, 3.027], [12.134, 2.441, 9.755], [5.737, 12.678, 2.776], [8.319, 2.584, 1.188], [8.015, 1.953, 3.088], [2.732, 0.846, 3.556], [5.128, 5.468, 6.277], [12.948, 12.758, 4.423], [10.763, 11.003, 1.83], [12.038, 10.03, 9.402], [0.843, 13.174, 10.843], [10.845, 9.534, 5.067], [0.32, 12.856, 1.189], [4.024, 11.424, 5.567], [10.743, 0.385, 12.379], [3.496, 0.346, 0.012], [2.312, 2.985, 9.852], [2.956, 10.894, 2.33], [13.458, 9.344, 2.583], [12.962, 10.14, 12.773], [2.849, 3.696, 1.361], [10.78, 7.432, 11.162], [1.874, 10.159, 9.92], [9.356, 10.717, 12.684], [5.414, 1.451, 11.069], [7.116, 9.445, 5.514], [9.229, 11.598, 7.669], [2.101, 3.961, 8.071], [0.719, 7.098, 10.962], [0.873, 0.822, 7.414]], "Te": [[8.1, 10.177, 10.743], [12.464, 4.682, 6.832], [13.101, 5.89, 1.108], [5.972, 3.305, 5.681], [9.381, 6.324, 1.564], [9.948, 0.502, 3.54], [3.813, 6.642, 9.762], [4.674, 1.517, 7.35], [8.723, 2.452, 9.417], [1.599, 7.067, 13.204], [6.352, 9.126, 1.258], [4.989, 8.457, 12.427], [8.404, 0.703, 11.629], [0.952, 10.029, 5.96], [4.022, 11.791, 12.287], [13.087, 6.438, 4.861], [10.047, 1.372, 6.16], [7.574, 11.844, 0.492], [7.639, 6.106, 3.652], [7.227, 12.996, 7.097], [7.316, 7.504, 11.362], [9.857, 4.084, 6.11], [5.293, 6.612, 2.366], [6.142, 6.412, 8.332]]}}, "run_times": ["a learned potential's quench at 0.5 K/ps in LAMMPS, 4 melts to a run, 4 runs (399 to 401 atoms): 5,087 to 6,364 s each on 4 vCPUs (AMD EPYC).", "a learned potential's quench of 6 small cells in LAMMPS (80 atoms): 367 s on 4 vCPUs (AMD EPYC).", "r²SCAN-D3 relaxation, 6 runs (78 to 82 atoms): 122 to 375 s each on 16 vCPUs (AMD EPYC).", "r²SCAN-D3 single point, 6 runs (78 to 82 atoms): 7 to 15 s each on 16 vCPUs (AMD EPYC, Intel Xeon).", "HSE06 single point, 6 runs (78 to 82 atoms): 32 to 45 s each on 16 vCPUs (AMD EPYC, Intel Xeon)."]}